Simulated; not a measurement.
{"formula": "La2ZrTe5", "space_group": "Pnma", "property": "band gap", "method": {"name": "HSE06, without phonons or spin–orbit coupling, but for the values that name the coupling", "program": "dft", "known_error": "In our tests on 27 semiconductors to which it gave under 1 eV, HSE06 missed the measured gap by 0.2 eV on average."}, "notes": ["The change that spin–orbit coupling makes to the gap is from HSE06 made self-consistent with it.", "HSE06's band edges weren't searched for again with the coupling, so its gap with that may really be narrower.", "In our tests on 16 gaps under 4 eV, HSE06 with the coupling was 0.2 eV narrower than measured on average, and it can be 1 eV narrower in an ionic crystal."], "caution": "The crystal's structure or ground state is in some doubt; see the notes after the results.", "values": {"band_gap_eV": 0.85, "gap_type": "direct", "valence_top_at": "Γ", "conduction_bottom_at": "Γ", "least_direct_gap_eV": 0.85, "band_gap_with_spin_orbit_eV": 0.63, "least_direct_gap_with_spin_orbit_eV": 0.63}, "structure": {"cell": {"a": 12.995, "b": 9.121, "c": 8.312}, "sites": [["La", "8d", 0.1748, 0.0032, 0.0485], ["Zr", "4c", 0.4916, 0.25, 0.0789], ["Te", "4c", 0.2096, 0.25, 0.3327], ["Te", "4c", 0.3134, 0.25, 0.8494], ["Te", "4c", 0.4941, 0.25, 0.4462], ["Te", "8d", 0.0788, 0.0388, 0.6727]], "relaxed_in": "r²SCAN+rVV10", "starting_structure": "a guess, made by putting other elements into another crystal's structure, and relaxing or resizing it with learned potentials"}, "ground_state": {"method": "r²SCAN+rVV10", "program": "dft", "energy_above_hull_meV_per_atom": 0, "band_gap_eV": 0.59, "band_gap_with_spin_orbit_eV": 0.42, "magnetic_order": "none"}, "notes_on_the_results": {"notes": ["The remaining notes are on the crystal's structure and ground state.", "The ground state's band edges weren't searched for again with spin–orbit coupling, so its gap with that may be too wide."]}, "run_times": {"this_property": ["HSE06 single point with band energies (32 atoms, 8 k-points, bands at 4 k-points): 53 s on 32 vCPUs (Intel Xeon).", "HSE06 single point (32 atoms, 4 k-points): 19 s on 32 vCPUs (Intel Xeon).", "HSE06+SOC single point (32 atoms, 4 k-points): 2.5 min on 32 vCPUs (Intel Xeon).", "Together these used 1.9 vCPU-hours."]}}